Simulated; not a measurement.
{"material": "R-3m CdCN₂(01-12) on P-3m1 CaMg₂N₂(10-11)", "family": "junctions of semiconductors and insulators", "design": {"substrate": "CaMg2N2", "film": "CdCN2", "fit": 1}, "method": "One abrupt interface between two stoichiometric slabs in vacuum, at 0 K, with the film strained to the substrate. Indices are on the axes of each space group's standard setting. Each crystal was relaxed beforehand in r²SCAN+rVV10 in VASP. The learned potential PET-MAD ranked its faces and endings, and with D3 chose the arrangement, and but for magnetic metals and some other magnets set the film's thinning and inner displacements and each slab's far face, which DFT holds as they are. r²SCAN+rVV10 in our DFT code (PAW, 480 eV, dipole correction) relaxed up to 6 Å on each side of the interface, and the same atoms of each slab alone, for up to three pairs of endings. The values are those of the pair with the highest work of separation less the cost of its two cuts, which is the potential's less what the bare slabs gain in DFT. Band edges are those of the unstrained bulk crystals in HSE06, plus any spin–orbit shift from r²SCAN in VASP, lined up by the atoms' potentials in each slab's middle, and followed to the interface along any field there.", "check_against_measurements": {"summary": "The valence offsets were compared with published measurements on 103 pairs, whatever face was measured, and the conduction offsets on 40, many of them derived from measured gaps. They were 0.91 and 0.93 eV off (root mean square). Half of the valence offsets were within 0.38 eV, but 19 missed by over 1 eV, and the worst by 3.9 eV. Sorted afterwards, those with a face that is said to be made neutral by a partly filled plane, or with a warning of a field, did no better than predicting no change, and those with a gap of over 6 eV were about 1.2 eV off. The work and the dipole are unchecked. About a fifth of the library was added after this comparison: most of its magnets, ordered alloys and semimetals, every crystal of over 24 atoms, and those with Pr, Nd or a noble gas.", "properties": {"valence offset": {"bar": "missed, with a mean error in a change of 0.92 eV, against a bar of 0.35 and 1.76 for predicting no change", "least_change_taken_as_resolved": "0.95 eV"}, "conduction offset": {"bar": "missed, with a mean error in a change of 0.70 eV, against a bar of 0.35 and 1.42 for predicting no change", "least_change_taken_as_resolved": "0.95 eV"}}}, "known_limit": "Our DFT code often warns that a k-mesh, which is shifted off Γ, lacks the crystal's symmetry. For 107 bulk crystals with that warning, the HSE06 gaps were within 0.1 eV of VASP's. Its effect on the slabs is untested.", "warnings": ["Nothing tests how far the two crystals would react in time, or whether this interface could be grown. Other faces, endings or oxygen contents can give very different values."], "substrate": {"formula": "CaMg2N2", "space_group": "P-3m1", "lattice_lengths_A": [3.523, 3.523, 6.041], "face": "(10-11)", "cells_in_the_ending": 1, "outer_planes_before_relaxing": "Mg, CaN at 0.7 Å, N at 1.0 Å, Mg at 1.7 Å", "on_the_relaxed_bare_face": "each element's outermost atom lies at a depth of 0.0 Å for Mg, 0.5 Å for N and 0.6 Å for Ca", "hse06_gap_eV": 3.31, "r2scan_rvv10_gap_without_spin_orbit_coupling_eV": 2.78, "spin_orbit_coupling_included": false, "bare_ionisation_energy_eV": 3.79, "bare_electron_affinity_eV": 0.49}, "film": {"formula": "CdCN2", "space_group": "R-3m", "lattice_lengths_A": [3.533, 3.533, 14.586], "face": "(01-12)", "cells_in_the_ending": 1, "outer_planes_before_relaxing": "N, CdC at 0.5 Å, N at 1.0 Å, N at 2.8 Å", "on_the_relaxed_bare_face": "each element's outermost atom lies at a depth of 0.0 Å for N, 0.4 Å for C and 0.5 Å for Cd", "note": "The lattice lengths are the unstrained crystal's, and the bare levels the strained film's.", "hse06_gap_eV": 3.6, "r2scan_rvv10_gap_without_spin_orbit_coupling_eV": 2.73, "spin_orbit_coupling_included": true, "bare_ionisation_energy_eV": 5.84, "bare_electron_affinity_eV": 2.25}, "fit": "4 cells of CdCN₂(01-12) on 3 of CaMg₂N₂(10-11), with [4-3-11] along [1-10-1], in 71.5 Å² and 217 atoms; the film is strained by +0.2% and −4.2% in the plane and +2.2% along its normal", "values": {"valence_offset_eV": -1.48, "conduction_offset_eV": -1.18, "work_of_separation_J_per_m2": 0.96, "shortest_distance_across_A": 2.17, "interface_dipole_eV": 0.58, "alignment": "staggered (type II), with the lower conduction edge in CdCN₂ and the higher valence edge in CaMg₂N₂"}, "standard_errors": {}, "definitions": {"valence_offset_eV": "The film's valence edge less the substrate's.", "conduction_offset_eV": "The film's conduction edge less the substrate's.", "work_of_separation_J_per_m2": "The energy to part the interface into two relaxed slabs, with the film still strained.", "shortest_distance_across_A": "The shortest distance between an atom of the substrate and one of the film.", "interface_dipole_eV": "How far joining raises the film's levels against the substrate's, from where a common vacuum level puts them."}, "search": ["the learned potential PET-MAD, with D3's dispersion, relaxed 32 placings, and has a work of separation of 1.07 J/m² for this one", "CaMg₂N₂ ends, before relaxing and in one cell of its face, in Mg, CaN at 0.7 Å, N at 1.0 Å, Mg at 1.7 Å", "CdCN₂ ends, before relaxing and in one cell of its face, in N, CdC at 0.5 Å, N at 1.0 Å, N at 2.8 Å"], "other_endings": [], "bonding": "shortest distance across 2.17 Å (N–Mg, the film's atom first); contacts within 1.17 times their covalent radii and 0.7 Å of both atoms' shortest: N–Mg 4.2 per nm² at 2.17–2.30 Å, Cd–N 2.8 per nm² at 2.36–2.42 Å, N–Ca 4.2 per nm² at 2.54–2.71 Å, Cd–Mg 2.8 per nm² at 2.74–2.82 Å", "structure": {"cell_A": [[-5.285, -6.768, 0.0], [5.285, -6.768, 0.0], [0.0, 0.0, 51.2]], "symbols": "Mg N Ca N Mg Mg N Ca N Mg Mg N Ca N Mg Mg N Ca N Mg Mg N Ca N Mg Mg N Ca N Mg Mg N Ca N Mg Mg N Ca N Mg Mg N Ca N Mg Mg N Ca N Mg Mg N Ca N Mg Mg N Ca N Mg Mg N Ca N Mg Mg N Ca N Mg Mg N Ca N Mg Mg N Ca N Mg Mg N Ca N Mg Mg N Ca N Mg Mg N Ca N Mg Mg N Ca N Mg Mg N Ca N Mg N Cd C N N Cd C N N Cd C N N Cd C N N Cd C N N Cd C N N Cd C N N Cd C N N Cd C N N Cd C N N Cd C N N Cd C N N Cd C N N Cd C N N Cd C N N Cd C N N Cd C N N Cd C N N Cd C N N Cd C N N Cd C N N Cd C N N Cd C N N Cd C N N Cd C N N Cd C N N Cd C N N Cd C N", "substrate_atoms": 105, "positions_from_the_learned_potential_A": [[-1.77, -4.42, 6.61], [-0.0, -3.47, 7.14], [3.53, -8.19, 7.25], [-1.76, -6.39, 7.58], [-0.0, -5.45, 8.24], [-0.0, -2.97, 9.19], [3.52, -8.79, 9.86], [-0.0, -0.13, 10.06], [-0.0, -4.98, 10.27], [-1.76, -4.02, 10.89], [3.52, -8.36, 11.94], [0.0, -0.64, 12.59], [0.0, -5.5, 12.77], [-1.76, -3.6, 12.95], [0.0, -2.64, 13.61], [-0.0, -0.22, 14.66], [0.0, -6.03, 15.32], [-1.76, -4.13, 15.5], [-0.0, -2.22, 15.68], [3.52, -8.04, 16.33], [-0.0, -5.61, 17.39], [-1.76, -4.65, 18.04], [0.0, -2.75, 18.22], [3.52, -7.62, 18.4], [-1.76, -6.66, 19.06], [-1.76, -4.25, 20.14], [-0.0, -3.28, 20.76], [3.52, -8.15, 20.95], [-1.76, -6.22, 21.13], [-0.0, -5.31, 21.87], [0.01, -2.77, 22.78], [3.51, -8.64, 23.35], [-1.76, -6.95, 23.9], [0.05, -4.77, 23.95], [-1.78, -3.75, 24.47], [1.76, -4.42, 6.61], [-1.76, -10.24, 7.14], [-3.52, -8.19, 7.25], [1.76, -6.39, 7.58], [3.52, -5.45, 8.24], [-1.76, -9.74, 9.19], [-3.52, -8.79, 9.86], [-1.76, -6.9, 10.06], [3.52, -4.98, 10.27], [1.76, -4.02, 10.89], [-3.52, -8.36, 11.94], [-1.76, -7.4, 12.59], [3.52, -5.5, 12.77], [1.76, -3.6, 12.95], [-1.76, -9.41, 13.61], [-1.76, -6.98, 14.66], [3.52, -6.03, 15.32], [1.76, -4.13, 15.5], [-1.76, -8.99, 15.68], [-3.52, -8.04, 16.33], [3.52, -5.61, 17.39], [1.76, -4.65, 18.04], [-1.76, -9.52, 18.22], [-3.52, -7.62, 18.4], [1.76, -6.66, 19.06], [1.74, -4.23, 20.12], [-1.76, -10.03, 20.65], [-3.53, -8.09, 20.95], [1.74, -6.23, 21.11], [3.52, -5.32, 21.74], [-1.75, -9.6, 22.67], [-3.51, -8.62, 23.39], [1.83, -6.86, 23.77], [3.52, -4.77, 23.69], [1.86, -3.75, 24.37], [-0.0, -11.19, 6.61], [1.76, -10.24, 7.14], [0.0, -8.19, 7.25], [-0.0, -13.15, 7.58], [-3.53, -5.45, 8.24], [1.76, -9.74, 9.19], [0.0, -8.79, 9.86], [1.76, -6.9, 10.06], [-3.52, -4.98, 10.27], [-0.0, -10.79, 10.89], [0.0, -8.36, 11.94], [1.76, -7.4, 12.59], [-3.52, -5.5, 12.77], [0.0, -10.37, 12.95], [1.76, -9.41, 13.61], [1.76, -6.98, 14.66], [-3.52, -6.03, 15.32], [0.0, -10.89, 15.5], [1.76, -8.99, 15.68], [0.0, -8.04, 16.33], [-3.52, -5.61, 17.39], [0.0, -11.42, 18.04], [1.76, -9.52, 18.22], [-0.0, -7.62, 18.4], [0.0, -13.43, 19.06], [0.02, -11.0, 20.11], [1.77, -10.04, 20.73], [0.01, -8.09, 20.94], [0.02, -13.0, 21.1], [-3.52, -5.31, 21.87], [1.74, -9.6, 22.78], [-0.01, -8.62, 23.38], [5.22, -6.78, 23.82], [-3.57, -4.74, 23.91], [-0.1, -10.54, 24.42], [-1.34, -3.47, 44.59], [-2.75, -5.16, 44.12], [-0.18, -3.47, 44.22], [0.99, -10.24, 43.82], [2.71, -8.54, 41.77], [1.19, -10.24, 41.38], [-1.44, -5.16, 41.31], [-0.31, -5.16, 40.84], [1.55, -10.19, 39.02], [0.02, -5.18, 38.48], [-2.63, -3.49, 38.48], [-1.54, -3.57, 37.94], [0.37, -1.73, 36.14], [-1.17, -3.49, 35.6], [-3.82, -5.19, 35.6], [-2.72, -5.26, 35.06], [-0.82, -3.42, 33.26], [-2.36, -5.18, 32.71], [0.28, -3.49, 32.72], [1.38, -10.34, 32.18], [3.23, -8.51, 30.29], [1.72, -10.28, 29.91], [-0.85, -5.21, 29.65], [0.24, -5.22, 29.05], [1.92, -10.24, 27.59], [0.3, -5.23, 26.28], [-2.25, -3.45, 27.08], [-1.17, -3.42, 26.52], [3.95, -6.85, 44.59], [2.53, -8.54, 44.12], [5.1, -6.85, 44.22], [0.99, -6.85, 43.82], [2.71, -5.15, 41.77], [1.19, -6.85, 41.38], [3.84, -8.54, 41.31], [-0.31, -1.78, 40.84], [1.55, -6.8, 39.02], [0.02, -1.8, 38.48], [2.65, -6.88, 38.48], [3.75, -6.96, 37.94], [0.37, -11.88, 36.14], [4.11, -6.88, 35.6], [1.47, -8.57, 35.6], [2.56, -8.65, 35.06], [4.46, -6.8, 33.26], [2.93, -8.57, 32.71], [-5.0, -6.88, 32.72], [1.38, -6.96, 32.18], [3.16, -5.2, 30.27], [1.61, -6.86, 29.92], [-0.94, -1.81, 29.8], [0.19, -1.86, 29.32], [1.98, -6.93, 26.39], [0.43, -1.87, 27.04], [3.21, -6.92, 26.38], [4.44, -6.89, 26.3], [-1.34, -10.24, 44.59], [2.53, -5.16, 44.12], [-0.18, -10.24, 44.22], [0.99, -3.47, 43.82], [-2.57, -8.54, 41.77], [1.19, -3.47, 41.38], [3.84, -5.16, 41.31], [-0.31, -11.93, 40.84], [1.55, -3.42, 39.02], [0.02, -11.95, 38.48], [2.65, -3.49, 38.48], [-1.54, -10.34, 37.94], [0.37, -8.5, 36.14], [-1.17, -10.26, 35.6], [1.47, -5.19, 35.6], [2.56, -5.26, 35.06], [-0.82, -10.19, 33.26], [2.93, -5.18, 32.71], [0.28, -10.26, 32.72], [1.38, -3.57, 32.18], [-2.07, -8.66, 30.28], [1.6, -3.55, 29.9], [-0.97, -11.98, 29.85], [0.18, -12.0, 29.44], [2.0, -3.47, 26.58], [0.47, -12.0, 27.16], [-2.06, -10.25, 26.56], [-0.84, -10.26, 26.48], [-1.34, -6.85, 44.59], [-2.75, -8.54, 44.12], [-0.18, -6.85, 44.22], [-4.29, -6.85, 43.82], [-2.57, -5.15, 41.77], [-4.1, -6.85, 41.38], [-1.44, -8.54, 41.31], [-0.31, -8.55, 40.84], [-3.73, -6.8, 39.02], [0.02, -8.57, 38.48], [-2.63, -6.88, 38.48], [-1.54, -6.96, 37.94], [0.37, -5.11, 36.14], [-1.17, -6.88, 35.6], [-3.82, -8.57, 35.6], [-2.72, -8.65, 35.06], [-0.82, -6.8, 33.26], [-2.36, -8.57, 32.71], [0.28, -6.88, 32.72], [-3.91, -6.96, 32.18], [-1.92, -5.2, 30.25], [-3.54, -6.9, 29.89], [-0.95, -8.59, 29.8], [0.19, -8.54, 29.33], [-3.33, -6.93, 27.52], [0.46, -8.48, 27.05], [-2.24, -6.95, 26.96], [-1.16, -6.99, 26.38]], "relaxed_positions_A": [[-1.77, -4.42, 6.61], [-0.0, -3.47, 7.14], [3.53, -8.19, 7.25], [-1.76, -6.39, 7.58], [-0.0, -5.45, 8.24], [-0.0, -2.97, 9.19], [3.52, -8.79, 9.86], [-0.0, -0.13, 10.06], [-0.0, -4.98, 10.27], [-1.76, -4.02, 10.89], [3.52, -8.36, 11.94], [0.0, -0.64, 12.59], [0.0, -5.5, 12.77], [-1.76, -3.6, 12.95], [0.0, -2.64, 13.61], [0.0, -0.22, 14.66], [0.0, -6.03, 15.32], [-1.76, -4.13, 15.5], [0.0, -2.22, 15.68], [3.52, -8.04, 16.33], [0.0, -5.61, 17.39], [-1.76, -4.65, 18.04], [0.0, -2.75, 18.22], [3.52, -7.62, 18.4], [-1.76, -6.66, 19.06], [-1.76, -4.26, 20.14], [0.0, -3.29, 20.76], [3.52, -8.16, 20.94], [-1.76, -6.23, 21.18], [0.02, -5.31, 21.85], [0.03, -2.8, 22.77], [3.53, -8.66, 23.37], [-1.71, -6.95, 23.86], [0.08, -4.8, 23.96], [-1.7, -3.74, 24.48], [1.76, -4.42, 6.61], [-1.76, -10.24, 7.14], [-3.52, -8.19, 7.25], [1.76, -6.39, 7.58], [3.52, -5.45, 8.24], [-1.76, -9.74, 9.19], [-3.52, -8.79, 9.86], [-1.76, -6.9, 10.06], [3.52, -4.98, 10.27], [1.76, -4.02, 10.89], [-3.52, -8.36, 11.94], [-1.76, -7.4, 12.59], [3.52, -5.5, 12.77], [1.76, -3.6, 12.95], [-1.76, -9.41, 13.61], [-1.76, -6.98, 14.66], [3.52, -6.03, 15.32], [1.76, -4.13, 15.5], [-1.76, -8.99, 15.68], [-3.52, -8.04, 16.33], [3.52, -5.61, 17.39], [1.76, -4.65, 18.04], [-1.76, -9.52, 18.22], [-3.52, -7.62, 18.4], [1.76, -6.66, 19.06], [1.74, -4.23, 20.1], [-1.77, -10.02, 20.65], [-3.53, -8.09, 20.92], [1.75, -6.26, 21.12], [3.52, -5.31, 21.72], [-1.79, -9.6, 22.64], [-3.52, -8.6, 23.43], [1.85, -6.8, 23.76], [3.49, -4.77, 23.67], [1.88, -3.74, 24.4], [-0.0, -11.19, 6.61], [1.76, -10.24, 7.14], [0.0, -8.19, 7.25], [-0.0, -13.15, 7.58], [-3.53, -5.45, 8.24], [1.76, -9.74, 9.19], [0.0, -8.79, 9.86], [1.76, -6.9, 10.06], [-3.52, -4.98, 10.27], [-0.0, -10.79, 10.89], [0.0, -8.36, 11.94], [1.76, -7.4, 12.59], [-3.52, -5.5, 12.77], [0.0, -10.37, 12.95], [1.76, -9.41, 13.61], [1.76, -6.98, 14.66], [-3.52, -6.03, 15.32], [0.0, -10.89, 15.5], [1.76, -8.99, 15.68], [0.0, -8.04, 16.33], [-3.52, -5.61, 17.39], [0.0, -11.42, 18.04], [1.76, -9.52, 18.22], [0.0, -7.62, 18.4], [0.0, -13.43, 19.06], [0.02, -11.0, 20.11], [1.77, -10.07, 20.8], [0.02, -8.11, 20.93], [0.02, -13.02, 21.14], [-3.53, -5.3, 21.88], [1.75, -9.56, 22.82], [-0.02, -8.63, 23.39], [5.17, -6.84, 23.74], [-3.58, -4.75, 24.1], [-0.18, -10.51, 24.37], [-1.21, -3.46, 44.34], [-2.63, -5.15, 43.87], [-0.05, -3.46, 43.97], [1.12, -10.22, 43.57], [2.84, -8.52, 41.52], [1.31, -10.22, 41.13], [-1.32, -5.14, 41.06], [-0.19, -5.15, 40.59], [1.68, -10.17, 38.77], [0.14, -5.17, 38.23], [-2.51, -3.48, 38.24], [-1.41, -3.56, 37.69], [0.49, -1.71, 35.89], [-1.04, -3.48, 35.35], [-3.69, -5.17, 35.35], [-2.59, -5.25, 34.81], [-0.69, -3.41, 33.01], [-2.23, -5.17, 32.47], [0.41, -3.48, 32.47], [1.5, -10.33, 31.93], [3.37, -8.53, 30.09], [1.81, -10.29, 29.67], [-0.73, -5.21, 29.49], [0.33, -5.22, 28.86], [2.1, -10.23, 27.45], [0.43, -5.23, 26.31], [-2.04, -3.38, 27.02], [-0.95, -3.35, 26.48], [4.08, -6.84, 44.34], [2.66, -8.53, 43.87], [5.23, -6.84, 43.97], [1.12, -6.84, 43.57], [2.84, -5.14, 41.52], [1.31, -6.84, 41.13], [3.97, -8.53, 41.06], [-0.19, -1.77, 40.59], [1.68, -6.79, 38.77], [0.14, -1.79, 38.23], [2.78, -6.86, 38.24], [3.88, -6.94, 37.69], [0.49, -11.87, 35.89], [4.24, -6.86, 35.35], [1.59, -8.56, 35.35], [2.69, -8.63, 34.81], [4.59, -6.79, 33.01], [3.05, -8.55, 32.47], [-4.88, -6.86, 32.47], [1.5, -6.94, 31.93], [3.28, -5.2, 30.05], [1.82, -6.85, 29.59], [-0.78, -1.83, 29.62], [0.34, -1.88, 29.14], [2.15, -6.89, 26.45], [0.64, -1.78, 26.79], [3.38, -6.86, 26.36], [4.6, -6.83, 26.22], [-1.21, -10.22, 44.34], [2.66, -5.15, 43.87], [-0.05, -10.22, 43.97], [1.12, -3.46, 43.57], [-2.45, -8.52, 41.52], [1.31, -3.45, 41.13], [3.97, -5.14, 41.06], [-0.19, -11.92, 40.59], [1.68, -3.41, 38.77], [0.14, -11.94, 38.23], [2.78, -3.48, 38.24], [-1.41, -10.33, 37.69], [0.49, -8.48, 35.89], [-1.04, -10.25, 35.35], [1.59, -5.17, 35.35], [2.69, -5.25, 34.81], [-0.69, -10.17, 33.01], [3.05, -5.17, 32.47], [0.41, -10.25, 32.47], [1.5, -3.56, 31.93], [-1.92, -8.64, 30.09], [1.82, -3.55, 29.55], [-0.82, -11.98, 29.64], [0.32, -11.99, 29.26], [2.13, -3.52, 26.68], [1.04, -11.99, 26.32], [-1.92, -10.31, 26.61], [-0.71, -10.33, 26.47], [-1.21, -6.84, 44.34], [-2.63, -8.53, 43.87], [-0.05, -6.84, 43.97], [-4.17, -6.84, 43.57], [-2.45, -5.14, 41.52], [-3.97, -6.84, 41.13], [-1.32, -8.53, 41.06], [-0.19, -8.53, 40.59], [-3.61, -6.79, 38.77], [0.14, -8.55, 38.23], [-2.51, -6.86, 38.24], [-1.41, -6.94, 37.69], [0.49, -5.1, 35.89], [-1.04, -6.86, 35.35], [-3.69, -8.56, 35.35], [-2.59, -8.63, 34.81], [-0.69, -6.79, 33.01], [-2.23, -8.55, 32.47], [0.41, -6.86, 32.47], [-3.78, -6.94, 31.93], [-1.79, -5.2, 30.11], [-3.43, -6.88, 29.64], [-0.79, -8.55, 29.61], [0.34, -8.49, 29.13], [-3.13, -6.91, 27.38], [0.66, -8.56, 26.78], [-2.01, -6.99, 26.86], [-0.95, -7.05, 26.28]], "largest_force_eV_per_A": 0.159}, "run_times": ["structure search with the learned potential PET-MAD and D3 (217 atoms): 596 s on 16 vCPUs (AMD EPYC).", "r²SCAN+rVV10 potentials and edges of a bulk crystal in our DFT code, 2 runs (4 to 5 atoms): 4 to 5 s each on 16 vCPUs (AMD EPYC).", "HSE06 band edges of a bulk crystal in our DFT code, 2 runs (4 to 5 atoms): 5 to 6 s each on 16 vCPUs (AMD EPYC).", "r²SCAN+rVV10 relaxation of a slab in our DFT code, 3 runs (105 to 217 atoms): 47 to 1,429 s each on 16 vCPUs (AMD EPYC, Intel Xeon).", "r²SCAN+rVV10 single point of a slab in our DFT code, 3 runs (105 to 217 atoms): 58 to 755 s each on 16 vCPUs (AMD EPYC, Intel Xeon)."]}